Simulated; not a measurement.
{"property": "local vibrational modes of a defect", "host": "wurtzite AlN", "formula": "AlN", "defect": "B on a site of Al paired with Y on a site of Al", "symbol": "B_Al–Y_Al", "charge": "0", "space_group_of_the_host": "P6_3mc", "series": ["Local modes of B on a site of Al paired with another defect, in wurtzite AlN", "Local modes of B_Al–Y_Al in wurtzite AlN, by charge", "Local modes of B_Al–Y_Al(0) across hosts"], "method": "Every value is calculated by DFT, and not measured, in the plane-wave PAW program VASP 6.6.1, and is in the meta-GGA r²SCAN unless it's under another method's name. The cell has 72 sites, on the lattice of r²SCAN in our DFT code, with one mean-value k-point, a cutoff of 500 eV and the PAW files Al, B_GW, N_GW_new and Y_sv. Each run began with a rough one in PBEsol. The form and spin that it starts from were the lowest at this charge in HSE06, in a search of many sites, shapes and spins in our DFT code, on an earlier build, in which this charge is stable for some Fermi levels. That leaves out states whose carrier spreads into the host's bands. Such a search misses a lower form in about 4% of cases. r²SCAN relaxed that start, and moved the light atom (B#1) by ±0.02 Å along three axes. The other force constants began as the perfect supercell's in r²SCAN, with guessed springs for new bonds. Those that a local mode needs were then calculated, by further moves along it, until at least 95% of it lay along calculated moves. That analysis is by our own code. To compare methods, the screened hybrid HSE06 and the GGAs PBEsol and RPBE were each set to relax the defect in that cell, and to move it there along the highest of those modes, up to three (only the highest of a degenerate set), allowing for a small change in their shape. All keep that one lattice. Each method's own would change its values. There is no dispersion term, spin–orbit coupling, temperature or zero-point expansion of the lattice.", "lab_check": "For modes of heavier atoms, r²SCAN passed a check against 45 measured lines in semiconductors, with none in an oxide. It found no mode for one. Its harmonic values of the rest were 2.0% off on average and 9% at worst, and its changes between defects in one host were 8% off, with the right sign in 269 of the 270 that were over 3%. HSE06 was about 2% off, and PBEsol and RPBE 3 to 4% too low. Over both H and heavier atoms, 45 isotope shifts were 4.6% off. Most of the measured lines were read in abstracts, reviews and tables, and no mode in a gap of the host's bands was among them.", "known_error": "In 95 defects in oxides, nitrides and other crystals with wide gaps, a cell of about twice this size changed local modes by 0.5% on average and 2.6% at most, but for one that relaxed otherwise. A 2×2×2 k-mesh changed those of about 120 defects by 0.2% on average and 3% at most. Harder PAW files at 950 eV changed 115 defects' modes by 0.5% on average and 7% at most. Moving every atom changed three defects' by at most 0.2%. A mode near a band's edge can count as local in one cell and not in another, and one can be missed if it's weakly localised, above all in a gap, or if it lies mostly on a displaced neighbour. Under 1,000 cm⁻¹ HSE06's values, which come from its forces, are now and then rough. ", "definitions": "A local mode here lies outside the perfect crystal's phonon bands (over 1% above their top, or in a gap and 2.5% clear of them), and has at least 30% of its kinetic energy on the light atoms and their neighbours. The defect's other atoms may have modes of their own, which are given apart, and only where they were calculated and lie over 2% above the bands. The point group is that of the atoms within about 3 Å of the defect, to 0.05 Å. Modes that it makes degenerate are given as one, at their mean, since the cell's shape and its k-points can split them, and can lower the point group too. Wavenumbers are harmonic unless they're called anharmonic, and are for each element's commonest isotope. Whether a mode shows in infrared absorption or Raman scattering isn't calculated. A light atom's force constants and own wavenumbers are with every other atom held, along its three principal axes, and aren't lines of a spectrum. Its quartiles are those of the wavenumbers among which its kinetic energy along that axis is shared once all atoms move. Inside the host's bands these are rough, since they rest mostly on the perfect crystal's force constants, and are no sharp lines. A small v is a vacancy.", "structure_in_r²SCAN": {"shape": "One Y lies 0.33 Å from a 4-fold site of Al, with 5 N at 2.16 to 2.68 Å. One B lies 0.58 Å from a 4-fold site of Al, with 3 N at 1.47 to 1.55 Å. Those two atoms are 3.05 Å apart.", "point_group": "Cs", "atoms_Å": {"B#1": "0.000 0.000 0.000", "N#2": "-0.095 0.060 1.467", "N#3": "-0.389 -1.349 -0.654", "N#4": "0.978 1.007 -0.660", "Y#5": "-1.939 1.125 2.063", "Al#6": "1.118 -2.437 -0.116"}, "largest_force_left_eV/Å": 0.008}, "electrons_in_r²SCAN": {"net_spin_μB": 0, "least_gap_within_one_spin_at_the_k_point_eV": 4.91, "energies_of_other_net_spins_above_it_unrelaxed_eV": {"2 μB": 4.79}}, "top_of_the_host's_phonon_bands_in_r²SCAN": "898 cm⁻¹, from the force constants of a perfect cell of 160 sites. Those lack the long-range field of the longest longitudinal optical waves, which may lie higher, or in a gap. Without that field a gap among the optical bands can also close, and a mode in it then isn't listed.", "local_modes": [{"r²SCAN_wavenumber_cm⁻¹": 1061, "degeneracy": 1, "lies": "18% above the host's phonon bands", "motion": "It mainly stretches N#2–B#1.", "shares_of_its_kinetic_energy": {"B#1": 0.61, "N#2": 0.3}, "moves_for_a_longest_of_1": {"B#1": "0.14 -0.10 -0.99", "N#2": "-0.02 0.02 0.62", "N#3": "-0.01 0.01 0.13", "N#4": "-0.01 0.02 0.13"}, "changes_of_bonds_with_those_moves": {"B#1–N#2": 1.62, "B#1–N#3": -0.52, "B#1–N#4": -0.49}, "direction_of_B#1's_move": "10° from the c axis", "isotopes_in_r²SCAN": [{"change": "¹⁰B in place of ¹¹B at B#1", "wavenumber_cm⁻¹": 1093, "shift_cm⁻¹": 32.3}, {"change": "¹⁵N in place of ¹⁴N at N#2", "wavenumber_cm⁻¹": 1051, "shift_cm⁻¹": -10.2}], "by_method_cm⁻¹": {"r²SCAN": 1061, "HSE06": 1083, "PBEsol": 1051, "RPBE": 1049}, "methods'_range_as_%_of_their_mean": 3.3}, {"r²SCAN_wavenumber_cm⁻¹": 938, "degeneracy": 1, "lies": "4% above the host's phonon bands, but so near them that the longest longitudinal optical waves, which the cell lacks, may reach it", "shares_of_its_kinetic_energy": {"B#1": 0.5, "N#3": 0.09, "N#4": 0.08, "N#2": 0.06}, "moves_for_a_longest_of_1": {"B#1": "0.49 0.87 -0.01", "N#2": "-0.15 -0.27 0.02", "N#3": "-0.17 -0.33 -0.09", "N#4": "-0.17 -0.30 0.08", "Al#6": "0.07 -0.02 0.02"}, "changes_of_bonds_with_those_moves": {"B#1–N#3": 1.24, "B#1–N#4": -1.22}, "direction_of_B#1's_move": "89° from the c axis", "isotopes_in_r²SCAN": [{"change": "¹⁰B in place of ¹¹B at B#1", "wavenumber_cm⁻¹": 962, "shift_cm⁻¹": 24.4}], "by_method_cm⁻¹": {"r²SCAN": 938, "HSE06": 965, "PBEsol": 935, "RPBE": 934}, "methods'_range_as_%_of_their_mean": 3.4}, {"r²SCAN_wavenumber_cm⁻¹": 607, "degeneracy": 1, "lies": "in the gap between the host's phonon bands, from 577 to 623 cm⁻¹", "motion": "It's mostly a motion of other atoms, with under a tenth of its kinetic energy on B#1.", "shares_of_its_kinetic_energy": {"N#3": 0.27, "N#4": 0.26, "Al#6": 0.07, "N#2": 0.02}, "moves_for_a_longest_of_1": {"B#1": "0.06 0.08 0.01", "N#2": "0.17 0.24 0.02", "N#3": "-0.82 0.54 0.20", "N#4": "0.85 -0.42 -0.23", "Al#6": "0.28 -0.20 0.08"}, "changes_of_bonds_with_those_moves": {"B#1–N#3": -0.26, "B#1–N#4": 0.27}, "by_method_cm⁻¹": {"r²SCAN": 607, "HSE06": 604, "PBEsol": 598, "RPBE": 603}, "methods'_range_as_%_of_their_mean": 1.5}], "light_atoms_in_r²SCAN": [{"atom": "B#1", "neighbours_Å": {"N#2": 1.471, "N#3": 1.549, "N#4": 1.551}, "principal_axes": [{"axis": "-0.15 0.10 0.98", "force_constant_eV/Å²": 32.8, "own_wavenumber_cm⁻¹": 900, "quartiles_cm⁻¹": [560, 1060, 1060]}, {"axis": "0.50 0.86 -0.01", "force_constant_eV/Å²": 25.2, "own_wavenumber_cm⁻¹": 789, "quartiles_cm⁻¹": [560, 940, 940]}, {"axis": "0.85 -0.49 0.18", "force_constant_eV/Å²": 12.9, "own_wavenumber_cm⁻¹": 564, "quartiles_cm⁻¹": [420, 520, 700]}]}], "bonds_by_method_Å": {"B#1–N#2": {"r²SCAN": 1.471, "HSE06": 1.47, "PBEsol": 1.478, "RPBE": 1.48}}, "host_crystal": {"primitive_cell_Å": ["3.1071 0.0000 0.0000", "-1.5536 2.6908 0.0000", "0.0000 0.0000 4.9789"], "supercell_matrices": {"72 sites": [[-3, -1, -1], [3, 1, -1], [0, -3, 1]]}}, "run_times": ["r²SCAN relaxation, force constants and local modes, in VASP, in the small cell (72 atoms): 2,799 s on 16 vCPUs (Intel Xeon).", "HSE06 relaxation and displacements, in VASP, in the small cell (72 atoms): 631 s on 16 vCPUs (Intel Xeon).", "PBEsol relaxation and displacements, in VASP, in the small cell (72 atoms): 208 s on 16 vCPUs (Intel Xeon).", "RPBE relaxation and displacements, in VASP, in the small cell (72 atoms): 204 s on 16 vCPUs (AMD EPYC).", "r²SCAN single point at another spin, in VASP, in the small cell (72 atoms): 135 s on 16 vCPUs (AMD EPYC)."]}